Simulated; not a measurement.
{"material": "Pm-3n Nb₃Au(110) on Ima2 Ca₂Ga₂O₅(010)", "family": "metals on semiconductors and insulators", "design": {"substrate": "Ca2Ga2O5", "film": "Nb3Au", "fit": 1}, "method": "One abrupt interface between two stoichiometric slabs in vacuum, at 0 K, with the film strained to the substrate. Indices are on the axes of each space group's standard setting. Each crystal was relaxed beforehand in r²SCAN+rVV10 in VASP. The learned potential PET-MAD ranked its faces and endings, and with D3 chose the arrangement, and but for magnetic metals and some other magnets set the film's thinning and inner displacements and each slab's far face, which DFT holds as they are. r²SCAN+rVV10 in our DFT code (PAW, 480 eV, dipole correction) relaxed up to 6 Å on each side of the interface, and the same atoms of each slab alone, for up to three pairs of endings. The values are those of the pair with the highest work of separation less the cost of its two cuts, which is the potential's less what the bare slabs gain in DFT. Band edges are those of the unstrained bulk crystals in HSE06, plus any spin–orbit shift from r²SCAN in VASP, lined up by the atoms' potentials in each slab's middle, and followed to the interface along any field there.", "check_against_measurements": {"summary": "The barriers were compared with published measurements on 249 pairs, whatever face was measured and with a pair's two barriers related by its measured gap, and were 0.45 eV off for electrons and 0.53 for holes (root mean square), with the largest misses on wide gaps. Their differences between two substrates under one metal beat predicting none, though for electrons only narrowly without the gaps of over 5 eV, but those between two metals on one substrate didn't: they were 0.44 eV off against 0.38, though 70% of those measured at 0.2 eV or more had the right sign. The works were compared with those of 62 pairs, mostly from liquid drops on ceramics or glass and then raised by 28% (the median by which the solid metals' calculated surface energies exceed their liquids' measured surface tensions), and were 0.76 J/m² too high on average, most of all on nitrides, SiC and diamond, and their differences were worse than predicting none (1.04 against 0.54 J/m²). The dipole is unchecked. Where two metals' barriers were calculated to differ by 0.65 eV or more, the measured difference was typically a third of that, so a ranking of metals is the calculation's, and may not hold in real contacts. The 25 electron barriers that were calculated at 0.6 eV or less, with 1.5 eV or more for holes, were 0.5 eV too low on average. About a fifth of the library was added after this comparison: most of its magnets, ordered alloys and semimetals, every crystal of over 24 atoms, and those with Pr, Nd or a noble gas. Eleven electron barriers with those metals, seven of them Cr's, were then 0.77 eV off, or 0.43 without Cr on BN, which was 2.2 eV too low. Three more were stopped unfinished.", "properties": {"electron barrier": {"bar": "missed, with an error in a change of substrate of 0.63 eV, against a bar of 0.40 and 1.31 for predicting no change", "least_change_taken_as_resolved": "0.65 eV"}, "hole barrier": {"bar": "missed, with an error in a change of substrate of 0.80 eV, against a bar of 0.40 and 1.71 for predicting no change", "least_change_taken_as_resolved": "0.8 eV"}}, "failed": {"a barrier's change between two metals on one substrate": "an error of 0.44 eV, against a bar of 0.40 and 0.38 for predicting no change", "work of separation": "an error in a change of 1.04 J/m², against a bar of 0.45 and 0.54 for predicting no change"}}, "known_limit": "Against measurements of liquid metals on crystals with a gap, this method's works of separation did worse than predicting no change. They are those of ideal, clean faces, and can be many times the measured ones, above all on diamond, SiC and nitrides. Our DFT code often warns that a k-mesh, which is shifted off Γ, lacks the crystal's symmetry. For 107 bulk crystals with that warning, the HSE06 gaps were within 0.1 eV of VASP's. Its effect on the slabs is untested.", "warnings": ["Nothing tests how far the two crystals would react in time, or whether this interface could be grown. Other faces, endings or oxygen contents can give very different values."], "caution": "Some of these results are doubtful; see the notes after them.", "substrate": {"formula": "Ca2Ga2O5", "space_group": "Ima2", "lattice_lengths_A": [14.574, 5.57, 5.346], "face": "(010)", "cells_in_the_ending": 1, "outer_planes_before_relaxing": "O₂, GaO₃ at 0.9 Å, Ca₄Ga₂ at 1.4 Å, GaO₃ at 1.8 Å (the cut goes through a plane of O₄, and leaves it partly filled, with O₂)", "on_the_relaxed_bare_face": "each element's outermost atom lies at a depth of 0.0 Å for O, 0.8 Å for Ga and 0.9 Å for Ca", "hse06_gap_eV": 4.0, "r2scan_rvv10_gap_without_spin_orbit_coupling_eV": 2.94, "spin_orbit_coupling_included": true, "bare_ionisation_energy_eV": 7.27, "bare_electron_affinity_eV": 3.26}, "film": {"formula": "Nb3Au", "space_group": "Pm-3n", "lattice_lengths_A": [5.203, 5.203, 5.203], "face": "(110)", "cells_in_the_ending": 1, "outer_planes_before_relaxing": "Nb₂, Nb₂ at 0.9 Å, Au₂ at 1.8 Å, Nb₂ at 2.8 Å", "on_the_relaxed_bare_face": "each element's outermost atom lies at a depth of 0.0 Å for Nb and 1.4 Å for Au", "note": "The lattice lengths are the unstrained crystal's, and the bare levels the strained film's.", "bare_work_function_eV": 4.11}, "fit": "2 cells of Nb₃Au(110) on 1 of Ca₂Ga₂O₅(010), with [001] along [001], in 77.9 Å² and 190 atoms; the film is strained by +2.7% and −1.0% in the plane and −0.4% along its normal", "values": {"electron_barrier_eV": 1.12, "hole_barrier_eV": 2.89, "work_of_separation_J_per_m2": 3.18, "shortest_distance_across_A": 1.94, "interface_dipole_eV": -0.28}, "standard_errors": {"interface_dipole_eV": 0.01}, "definitions": {"electron_barrier_eV": "The substrate's conduction edge less the Fermi level.", "hole_barrier_eV": "The Fermi level less the substrate's valence edge.", "work_of_separation_J_per_m2": "The energy to part the interface into two relaxed slabs, with the film still strained.", "shortest_distance_across_A": "The shortest distance between an atom of the substrate and one of the film.", "interface_dipole_eV": "How far joining raises the film's levels against the substrate's, from where a common vacuum level puts them.", "standard_errors": "Rough allowances for tied endings, a field in a slab, charge in r²SCAN's bands or a semimetal's gap on the k-mesh. They aren't statistical, and leave out the method's own error."}, "search": ["the learned potential PET-MAD, with D3's dispersion, relaxed 80 placings of 9 pairs of endings, and has a work of separation of 3.23 J/m² for this one", "Ca₂Ga₂O₅ ends, before relaxing and in one cell of its face, in O₂, GaO₃ at 0.9 Å, Ca₄Ga₂ at 1.4 Å, GaO₃ at 1.8 Å (the cut goes through a plane of O₄, and leaves it partly filled, with O₂)", "Nb₃Au ends, before relaxing and in one cell of its face, in Nb₂, Nb₂ at 0.9 Å, Au₂ at 1.8 Å, Nb₂ at 2.8 Å"], "other_endings": ["in the same DFT with Ca₂Ga₂O₅ ending in O₂, GaO₃ at 1.0 Å, Ca₄Ga₂ at 1.4 Å, GaO₃ at 1.9 Å (the cut goes through a plane of O₄, and leaves it partly filled, with O₂), which ranks 0.03 J/m² behind: electron barrier 1.13 eV, hole barrier 2.88 eV, dipole −0.29 eV and work of separation 3.19 J/m², with a bare ionisation energy of 7.28 eV for Ca₂Ga₂O₅ and Nb–O nearest across (its joined cell's furthest atom, of O, moved 1.74 Å; less sure, for a rearranged joined cell, a rearranged bare slab and the start of a reaction or of mixing)", "in the same DFT with Ca₂Ga₂O₅ ending in O₂, GaO₃ at 1.0 Å, Ca₄Ga₂ at 1.4 Å, GaO₃ at 1.9 Å (the cut goes through a plane of O₄, and leaves it partly filled, with O₂), which ranks 0.37 J/m² behind: electron barrier 1.11 eV, hole barrier 2.89 eV, dipole −0.28 eV and work of separation 2.81 J/m², with a bare ionisation energy of 7.28 eV for Ca₂Ga₂O₅ and Nb–O nearest across (its joined cell's furthest atom, of Ga, moved 1.72 Å; less sure, for a rearranged joined cell and the start of a reaction or of mixing)", "another pair of endings ties with the first, in this ranking or in the potential's alone, so its values could have come first"], "bonding": "shortest distance across 1.94 Å (Nb–O, the film's atom first); contacts within 1.17 times their covalent radii and 0.7 Å of both atoms' shortest: Nb–O 12.8 per nm² at 1.94–2.35 Å, Nb–Ga 2.6 per nm² at 2.68–2.78 Å", "structure": {"cell_A": [[5.346, 0.0, 0.0], [0.0, 14.574, 0.0], [0.0, 0.0, 48.0]], "symbols": "O O O O O Ga Ca Ca Ga Ga Ca Ca Ga O O O O O O O O O O Ga Ca Ca Ga Ga Ca Ca Ga O O O O O O O O O O Ga Ca Ca Ga Ga Ca Ca Ga O O O O O O O O O O Ga Ca Ca Ga Ga Ca Ca Ga O O O O O O O O O O Ga Ca Ca Ga Ga Ca Ca Ga O O O O O O O O O O Ga Ca Ca Ga Ga Ca Ca Ga O O O O O O O O O O Ga Ca Ca Ga Ga Ca Ca Ga O O O O O Nb Nb Au Au Nb Nb Nb Nb Nb Nb Au Au Nb Nb Nb Nb Nb Nb Au Au Nb Nb Nb Nb Nb Nb Au Au Nb Nb Nb Nb Nb Nb Au Au Nb Nb Nb Nb Nb Nb Au Au Nb Nb Nb Nb Nb Nb Au Au Nb Nb Nb Nb Nb Nb Au Au Nb Nb Nb Nb", "substrate_atoms": 126, "positions_from_the_learned_potential_A": [[1.13, 7.36, 7.33], [1.13, 14.51, 7.33], [0.63, 10.93, 7.73], [3.07, 2.04, 7.96], [3.06, 5.25, 7.96], [2.34, 10.93, 8.15], [5.34, 1.58, 8.26], [5.33, 5.7, 8.26], [2.55, 0.2, 8.44], [2.55, 7.09, 8.44], [5.32, 12.91, 8.45], [5.32, 8.95, 8.46], [2.59, 3.65, 8.69], [3.02, 12.51, 8.65], [3.02, 9.34, 8.65], [0.71, 3.65, 9.04], [1.47, 6.97, 9.97], [1.47, 0.32, 9.97], [4.1, 0.16, 9.65], [4.1, 7.12, 9.65], [3.33, 3.64, 10.43], [0.27, 9.34, 10.76], [0.26, 12.52, 10.76], [5.2, 3.64, 10.75], [2.7, 8.83, 10.97], [2.71, 13.03, 10.96], [0.07, 7.3, 11.17], [0.07, 14.56, 11.18], [2.73, 5.68, 11.36], [2.73, 1.61, 11.36], [5.19, 10.93, 11.55], [0.16, 5.22, 11.58], [0.16, 2.06, 11.58], [3.31, 10.93, 11.85], [4.08, 14.36, 12.54], [4.08, 7.5, 12.54], [1.4, 7.5, 12.59], [1.4, 14.36, 12.59], [0.63, 10.93, 13.27], [2.92, 2.05, 13.56], [2.92, 5.24, 13.56], [2.5, 10.93, 13.57], [0.02, 1.56, 13.81], [0.02, 5.73, 13.81], [2.75, 0.0, 13.96], [2.75, 7.29, 13.96], [0.02, 13.01, 14.1], [0.02, 8.85, 14.1], [2.5, 3.64, 14.35], [2.92, 12.52, 14.35], [2.92, 9.34, 14.35], [0.63, 3.64, 14.64], [1.4, 7.07, 15.32], [1.4, 0.21, 15.32], [4.08, 0.21, 15.38], [4.08, 7.07, 15.38], [3.3, 3.64, 16.06], [0.25, 9.34, 16.35], [0.25, 12.52, 16.35], [5.18, 3.64, 16.35], [2.69, 8.85, 16.59], [2.69, 13.01, 16.59], [0.08, 7.29, 16.74], [0.08, 0.0, 16.74], [2.69, 5.73, 16.89], [2.69, 1.56, 16.89], [5.18, 10.93, 17.13], [0.25, 5.24, 17.14], [0.25, 2.05, 17.14], [3.3, 10.93, 17.43], [4.08, 14.36, 18.11], [4.08, 7.5, 18.11], [1.4, 7.5, 18.16], [1.4, 14.36, 18.16], [0.63, 10.93, 18.84], [2.92, 2.05, 19.13], [2.92, 5.24, 19.13], [2.5, 10.93, 19.14], [0.02, 1.56, 19.38], [0.02, 5.73, 19.38], [2.75, 0.0, 19.53], [2.75, 7.29, 19.53], [0.02, 13.01, 19.68], [0.02, 8.85, 19.68], [2.5, 3.64, 19.92], [2.92, 12.52, 19.92], [2.92, 9.34, 19.92], [0.63, 3.64, 20.21], [1.41, 7.04, 20.92], [1.42, 0.27, 20.9], [4.1, 0.18, 20.95], [4.1, 7.07, 20.97], [3.27, 3.64, 21.61], [0.35, 9.32, 21.99], [0.35, 12.59, 21.9], [5.13, 3.67, 21.85], [2.65, 8.9, 22.17], [2.71, 12.88, 22.23], [0.08, 7.27, 22.34], [0.09, 0.04, 22.31], [2.69, 5.7, 22.43], [2.75, 1.53, 22.36], [5.32, 11.0, 22.64], [0.25, 5.14, 22.79], [0.11, 2.05, 22.62], [3.53, 10.85, 23.08], [3.99, 14.33, 23.68], [3.98, 7.49, 23.68], [1.42, 7.3, 23.76], [1.41, 14.41, 23.72], [0.78, 11.08, 24.4], [2.63, 2.24, 24.68], [3.15, 5.05, 24.66], [1.71, 10.9, 26.08], [0.31, 2.43, 24.75], [0.0, 5.85, 24.98], [2.72, 0.28, 25.02], [2.7, 6.92, 25.1], [5.32, 13.16, 25.13], [4.52, 9.5, 24.73], [3.0, 3.65, 25.96], [4.02, 11.9, 26.72], [2.64, 9.26, 26.0], [1.08, 4.21, 26.4], [5.21, 7.86, 26.06], [0.02, 0.68, 26.05], [5.21, 5.45, 40.67], [2.54, 3.84, 40.67], [2.53, 6.53, 40.01], [5.21, 2.76, 40.01], [5.2, 0.04, 39.12], [2.53, 1.97, 39.12], [3.87, 4.65, 38.18], [1.2, 4.65, 38.18], [5.21, 1.88, 37.32], [2.53, 0.13, 37.32], [2.54, 2.83, 36.37], [5.21, 6.47, 36.37], [5.21, 3.73, 35.47], [2.53, 5.57, 35.48], [3.87, 1.01, 34.55], [1.2, 1.0, 34.55], [5.2, 5.56, 33.63], [2.53, 3.73, 33.63], [2.53, 6.47, 32.72], [5.21, 2.82, 32.72], [5.21, 0.11, 31.81], [2.55, 1.94, 31.77], [3.86, 4.65, 30.85], [1.19, 4.64, 30.89], [5.24, 2.03, 29.96], [2.67, 0.02, 29.99], [2.51, 2.88, 29.07], [5.2, 6.37, 29.02], [5.09, 3.83, 27.94], [2.49, 5.57, 27.92], [4.06, 1.16, 27.52], [1.4, 0.83, 27.54], [5.21, 12.73, 40.67], [2.54, 11.13, 40.67], [2.53, 13.82, 40.01], [5.21, 10.05, 40.01], [5.2, 7.33, 39.12], [2.53, 9.26, 39.12], [3.87, 11.94, 38.18], [1.2, 11.93, 38.18], [5.21, 9.17, 37.32], [2.53, 7.42, 37.32], [2.54, 10.11, 36.37], [5.21, 13.76, 36.37], [5.21, 11.01, 35.47], [2.53, 12.86, 35.48], [3.87, 8.29, 34.55], [1.2, 8.29, 34.55], [5.2, 12.85, 33.63], [2.53, 11.02, 33.63], [2.53, 13.76, 32.72], [5.21, 10.11, 32.72], [5.2, 7.36, 31.78], [2.54, 9.19, 31.8], [3.9, 11.95, 30.86], [1.24, 11.92, 30.9], [5.21, 9.21, 29.96], [2.48, 7.24, 29.95], [2.57, 10.12, 29.15], [5.32, 13.74, 29.13], [5.3, 11.15, 28.11], [2.65, 12.75, 27.97], [3.78, 8.18, 27.5], [1.13, 8.4, 27.46]], "relaxed_positions_A": [[1.13, 7.36, 7.33], [1.13, 14.51, 7.33], [0.63, 10.93, 7.73], [3.07, 2.04, 7.96], [3.06, 5.25, 7.96], [2.34, 10.93, 8.15], [5.34, 1.58, 8.26], [5.33, 5.7, 8.26], [2.55, 0.2, 8.44], [2.55, 7.09, 8.44], [5.32, 12.91, 8.45], [5.32, 8.95, 8.46], [2.59, 3.65, 8.69], [3.02, 12.51, 8.65], [3.02, 9.34, 8.65], [0.71, 3.65, 9.04], [1.47, 6.97, 9.97], [1.47, 0.32, 9.97], [4.1, 0.16, 9.65], [4.1, 7.12, 9.65], [3.33, 3.64, 10.43], [0.27, 9.34, 10.76], [0.26, 12.52, 10.76], [5.2, 3.64, 10.75], [2.7, 8.83, 10.97], [2.71, 13.03, 10.96], [0.07, 7.3, 11.17], [0.07, 14.56, 11.18], [2.73, 5.68, 11.36], [2.73, 1.61, 11.36], [5.19, 10.93, 11.55], [0.16, 5.22, 11.58], [0.16, 2.06, 11.58], [3.31, 10.93, 11.85], [4.08, 14.36, 12.54], [4.08, 7.5, 12.54], [1.4, 7.5, 12.59], [1.4, 14.36, 12.59], [0.63, 10.93, 13.27], [2.92, 2.05, 13.56], [2.92, 5.24, 13.56], [2.5, 10.93, 13.57], [0.02, 1.56, 13.81], [0.02, 5.73, 13.81], [2.75, 0.0, 13.96], [2.75, 7.29, 13.96], [0.02, 13.01, 14.1], [0.02, 8.85, 14.1], [2.5, 3.64, 14.35], [2.92, 12.52, 14.35], [2.92, 9.34, 14.35], [0.63, 3.64, 14.64], [1.4, 7.07, 15.32], [1.4, 0.21, 15.32], [4.08, 0.21, 15.38], [4.08, 7.07, 15.38], [3.3, 3.64, 16.06], [0.25, 9.34, 16.35], [0.25, 12.52, 16.35], [5.18, 3.64, 16.35], [2.69, 8.85, 16.59], [2.69, 13.01, 16.59], [0.08, 7.29, 16.74], [0.08, 0.0, 16.74], [2.69, 5.73, 16.89], [2.69, 1.56, 16.89], [5.18, 10.93, 17.13], [0.25, 5.24, 17.14], [0.25, 2.05, 17.14], [3.3, 10.93, 17.43], [4.08, 14.36, 18.11], [4.08, 7.5, 18.11], [1.4, 7.5, 18.16], [1.4, 14.36, 18.16], [0.63, 10.93, 18.84], [2.92, 2.05, 19.13], [2.92, 5.24, 19.13], [2.5, 10.93, 19.14], [0.02, 1.56, 19.38], [0.02, 5.73, 19.38], [2.75, 0.0, 19.53], [2.75, 7.29, 19.53], [0.02, 13.01, 19.68], [0.02, 8.85, 19.68], [2.5, 3.64, 19.92], [2.92, 12.52, 19.92], [2.92, 9.34, 19.92], [0.63, 3.64, 20.21], [1.4, 7.04, 20.9], [1.42, 0.28, 20.88], [4.1, 0.19, 20.93], [4.1, 7.07, 20.95], [3.28, 3.64, 21.6], [0.37, 9.33, 21.95], [0.34, 12.58, 21.88], [5.14, 3.66, 21.86], [2.66, 8.9, 22.18], [2.7, 12.87, 22.25], [0.08, 7.3, 22.33], [0.09, 0.04, 22.31], [2.68, 5.7, 22.42], [2.75, 1.52, 22.37], [5.32, 10.99, 22.64], [0.26, 5.14, 22.79], [0.13, 2.04, 22.63], [3.53, 10.85, 23.07], [3.99, 14.33, 23.66], [4.01, 7.54, 23.66], [1.44, 7.3, 23.73], [1.42, 14.4, 23.7], [0.78, 11.11, 24.39], [2.66, 2.26, 24.66], [3.15, 5.06, 24.6], [1.65, 10.89, 26.08], [0.37, 2.46, 24.76], [0.01, 5.88, 24.97], [2.72, 0.29, 25.03], [2.72, 6.93, 25.07], [5.3, 13.18, 25.12], [4.46, 9.56, 24.81], [3.06, 3.67, 25.92], [4.0, 11.86, 26.68], [2.58, 9.23, 26.0], [1.11, 4.3, 26.46], [5.22, 7.85, 26.07], [0.05, 0.7, 26.05], [5.22, 5.43, 40.69], [2.54, 3.83, 40.69], [2.54, 6.51, 40.04], [5.21, 2.75, 40.04], [5.21, 0.02, 39.15], [2.54, 1.95, 39.15], [3.88, 4.64, 38.21], [1.21, 4.63, 38.2], [5.22, 1.86, 37.35], [2.54, 0.12, 37.35], [2.54, 2.81, 36.4], [5.22, 6.45, 36.4], [5.21, 3.71, 35.5], [2.54, 5.56, 35.5], [3.88, 0.99, 34.58], [1.2, 0.99, 34.58], [5.21, 5.55, 33.65], [2.54, 3.72, 33.66], [2.54, 6.46, 32.75], [5.22, 2.81, 32.74], [5.24, 0.08, 31.85], [2.58, 1.93, 31.82], [3.83, 4.62, 30.86], [1.17, 4.64, 30.91], [5.19, 1.98, 29.95], [2.61, -0.03, 29.98], [2.44, 2.82, 29.11], [5.21, 6.43, 29.12], [5.08, 3.87, 27.94], [2.49, 5.5, 27.94], [4.1, 1.23, 27.53], [1.45, 0.68, 27.53], [5.22, 12.72, 40.69], [2.54, 11.11, 40.69], [2.54, 13.8, 40.04], [5.21, 10.03, 40.04], [5.21, 7.31, 39.15], [2.54, 9.24, 39.15], [3.88, 11.92, 38.21], [1.21, 11.92, 38.2], [5.22, 9.15, 37.35], [2.54, 7.4, 37.35], [2.54, 10.1, 36.4], [5.22, 13.74, 36.4], [5.21, 11.0, 35.5], [2.54, 12.84, 35.5], [3.88, 8.28, 34.58], [1.2, 8.27, 34.58], [5.21, 12.83, 33.65], [2.54, 11.01, 33.66], [2.54, 13.74, 32.75], [5.22, 10.1, 32.74], [5.2, 7.35, 31.84], [2.51, 9.17, 31.87], [3.92, 11.94, 30.91], [1.25, 11.9, 30.92], [5.19, 9.22, 30.01], [2.48, 7.27, 29.95], [2.59, 10.1, 29.21], [5.26, 13.72, 29.16], [5.24, 11.14, 28.09], [2.62, 12.72, 27.95], [3.66, 8.04, 27.47], [1.02, 8.52, 27.49]], "largest_force_eV_per_A": 0.058}, "notes_on_the_results": {"warnings": ["Ca₂Ga₂O₅'s bare levels, and so the dipole, are those of its partly filled plane, and may be far from a real surface's. So may the line-up, where the crystals hardly bond.", "The joined cell has rearranged, moving an atom of O in Ca₂Ga₂O₅ by 1.8 Å, and another search could end elsewhere.", "The crystals have begun to react or mix, and the values include that. These atoms have lost at least half of their shortest bonds to their own crystal, and are bonded to the other: 1 Ga of Ca₂Ga₂O₅ (from O to Nb) and 3 O of Ca₂Ga₂O₅ (from Ga to Nb)."]}, "run_times": ["structure search with the learned potential PET-MAD and D3 (190 atoms): 1,021 s on 16 vCPUs (AMD EPYC).", "r²SCAN+rVV10 potentials and edges of a bulk crystal in our DFT code (18 atoms): 12 s on 16 vCPUs (AMD EPYC).", "HSE06 band edges of a bulk crystal in our DFT code (18 atoms): 12 s on 60 vCPUs (AMD EPYC).", "r²SCAN+rVV10 relaxation of a slab in our DFT code, 7 runs (64 to 190 atoms): 238 to 2,849 s each on 16 vCPUs (Intel Xeon).", "r²SCAN+rVV10 single point of a slab in our DFT code, 7 runs (64 to 190 atoms): 79 to 933 s each on 16 vCPUs (Intel Xeon)."]}